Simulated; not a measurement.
{"formula": "TlAtCl4", "space_group": "Fddd", "property": "effective masses", "method": {"name": "r²SCAN+rVV10 without spin–orbit coupling or phonons, as the bare bands' conductivity masses, averaged over each edge's carriers at 300 K", "program": "The DFT code and BoltzTraP2 26.3.1", "known_error": "In our tests against HSE06 with spin–orbit coupling, r²SCAN's mean masses were 8% off for the electrons of 12 semiconductors and 13% off for the holes of nine, which were mostly too light."}, "notes": ["A carrier's mass is the harmonic mean over directions.", "The distance to the next band is the least at one k-point, among the states within 0.1 eV of the edge.", "Spin–orbit coupling on its heavy atoms can change the masses markedly.", "Coordinates of k are in the reciprocal axes of the conventional cell.", "The remaining notes are on the crystal's structure and ground state.", "Nearly all the compounds of At from which the hull is built are copies of like elements' compounds, so a missing competing phase is likelier than usual.", "Spin–orbit coupling, left out unless a result names it, is strong in At. In our r²SCAN tests it raised four astatides' formation energies by 0.2 eV per At atom, lowered KAtF₄'s by as much, and narrowed the astatides' gaps by up to 0.9 eV.", "Without spin–orbit coupling, the gap in r²SCAN+rVV10 of a halide of Tl or Pb is typically about 10% too narrow."], "values": {"electron_mass_mₑ": 0.94, "electron_masses_by_direction_mₑ": {"along c": 0.46, "along a": 1.2, "along b": 4.1}, "electron_density_of_states_mass_mₑ": 2.6, "effective_density_of_conduction_states_at_300_K_per_cm3": 1e+20, "conduction_bottom_at": "near k = (0.04, 0.24, 1)", "distance_to_the_next_conduction_band_eV": 0.0, "hole_mass_mₑ": 2.6, "hole_masses_by_direction_mₑ": {"along c": 1.5, "along b": 3.3, "along a": 5.8}, "hole_density_of_states_mass_mₑ": 4.3, "effective_density_of_valence_states_at_300_K_per_cm3": 2.2e+20, "valence_top_at": "near k = (0, 0.38, 0)", "distance_to_the_next_valence_band_eV": 0.5}, "structure": {"origin_choice": 2, "cell": {"a": 9.023, "b": 12.372, "c": 14.005}, "sites": [["Tl", "8a", 0.125, 0.125, 0.125], ["At", "8b", 0.125, 0.125, 0.625], ["Cl", "32h", 0.0769, 0.3598, 0.0057]], "relaxed_in": "r²SCAN+rVV10", "starting_structure": "a guess, made by putting other elements into another crystal's structure, with its cell estimated from like compounds, by learned potentials and a fit to DFT's volumes"}, "ground_state": {"method": "r²SCAN+rVV10", "program": "dft", "energy_above_hull_meV_per_atom": 0, "magnetic_order": "none"}, "run_times": {"this_property": ["r²SCAN+rVV10 single point with band energies, 5 runs (12 atoms, 3×3×3 k-mesh): from 17 s (bands at 40 k-points) to 57 s (bands at 320 k-points) on 16 vCPUs (Intel Xeon), summing to 3.9 min.", "r²SCAN+rVV10 single point with band energies, 2 runs (12 atoms, 3×3×3 k-mesh): 33 s (bands at 2 k-points) and 42 s (bands at 19 k-points) on 4 vCPUs (Intel Xeon).", "BoltzTraP2, band interpolation and Boltzmann transport (12 atoms, 6 bands, 525 irreducible k-points): 19 s on 4 vCPUs (Intel Xeon).", "Together these used 68 vCPU-minutes."]}}